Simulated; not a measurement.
{"reaction": "BCl2CH3 + Al(CH3)3 → BCl(CH3)2 + Al(CH3)2Cl", "what": "Exchange of ligands in the gas: Cl on B changes places with CH3 on the Al of Al(CH3)3.", "about": "One reaction of two uncharged molecules in the gas. The first is a precursor for atomic layer or chemical vapour deposition, a fragment of one or the product of its earlier exchanges, and the other a co-reactant, etchant, by-product or radical that it may meet. Such reactions run where doses overlap, and are only analogues of those on a surface. The reaction was listed by rule, so the same pair may react faster in another way, and its molecules may never have been made. Each is taken as a monomer, though some, such as BH3 and many of Al's, dimerise. Formulas show which atoms are joined, and no multiple bonds.", "method": {"program": "PySCF 2.15.1, in Gaussian basis sets with density fitting. Elements beyond Kr have scalar-relativistic core potentials, and lighter ones no relativity.", "search": "The learned potential OrbMol-v2 searched each molecule's shapes, conformers and spins. It sought the path from random guesses with the bonds half made, and by drawing the free molecules together, and followed each saddle down on both sides. Isomers of one complex are taken to interconvert freely.", "structures": "The lowest few forms of each molecule and the lowest path's saddles were relaxed in ωB97X-D3(BJ), in def2-TZVP with def2-SVP on C and H. So were that path's intermediates, and the reactants' complex and the deepest one where the potential binds them by over 34 kJ/mol, in one whole spin. That functional also gave the harmonic vibrations (by finite differences), the dipoles, the Mayer bond orders and the Hirshfeld charges, whose free atoms are spherical, spin-restricted Hartree–Fock ones.", "energies": "Single points on those structures in def2-TZVPD, with no counterpoise correction. ωB97M-V is the main method, and each molecule has the spin that is lowest in it. Open shells are unrestricted, and so is a singlet saddle, pair's complex or molecule with a partly filled d shell, where ωB97X-D3(BJ) finds that lower. Those states were tested for stability only in that functional, from which the others start. The d⁰ molecules of Cr, Ru and Os were tested too, unless a doubt says otherwise, but are taken as open shells only where all four functionals prefer that by 8 kJ/mol or more, since exact exchange favours it. Other singlet molecules are restricted and untested. r²SCAN has no exact exchange, and usually puts barriers too low. Spin–orbit coupling is left out, but for the levels of free O, OH and halogen atoms, which are from separate first-order PBE0 runs in our DFT code.", "CCSD(T)": "On restricted Hartree–Fock orbitals with a frozen core, in def2-TZVPP, plus MP2's change on going to def2-QZVPP. It isn't extrapolated to a complete basis. Transition metals' outer s and p shells, and the d shells of Ga to Br and In to I, are correlated in these valence bases with no counterpoise correction, which overbinds their saddles and complexes (by up to 26 kJ/mol, or 39%, in a few tests in MP2).", "thermal_terms": "Ideal gases at 1 bar, of rigid rotors with unscaled harmonic vibrations, each in one conformer. The entropy of modes under about 100 cm⁻¹ is damped by Grimme's formula. All the methods share these terms.", "rates": "Transition-state theory from the free reactants over each saddle, with Eckart's tunnelling. That is in series with their meeting, as hard spheres 5 Å across, and with the products' parting, by detailed balance with such a meeting (or for a single product, with its falling apart at kT/h). They're forward rates, in the limit of high pressure, with any complex in a steady state. An error of 10 kJ/mol changes one eightfold at 300 °C. The shared entropies' error can be tenfold too, and isn't in the spread."}, "known_errors": ["Against measurements on small molecules, ωB97M-V missed three of our five marks. Its reaction enthalpies are off by 7 kJ/mol on average (8%) in 27 cases with no transition metal, which passed, and by 20 (24%) in 14 with one, which missed. Its 16 rates of abstraction are off threefold on average, which passed. Its 12 other rates are off twentyfold, and their changes between like cases by 106%, which missed. The worst are its only two of transition metals: Ti(NMe2)4 with NH3 is ten million times too slow, for no known reason, and Fe(CO)4 with H2, which changes spin, 20,000 times too fast. Its 20 activation energies are off by 7 kJ/mol (42%), which missed. In that order CCSD(T), which lacks that Ti case, is off by 6%, 16%, elevenfold, eightfold and 21%. Four more cases have no calculated rate. Nearly all the rates are of silanes and germanes, and none is of Mo, W, Ru, Rh or Ir, nor of an exchange between centres, a silylation, an addition to an oxo or a transfer of O.", "In 47 random cases with a rate, most of them small, a separate search from other random starts gave one over ten times higher in 1 (2%), by 300,000 times, and over ten times lower in 2.", "DFT refines only the potential's lowest saddle for a stage, unless that fails. "], "molecules": {"BCl2CH3": {"spin": "singlet", "reacting_bonds": ["B–Cl 1.75 Å, order 1.30"], "charges_e": ["B +0.18"], "dipole_D": 1.52, "symmetry_number": 2}, "Al(CH3)3": {"spin": "singlet", "reacting_bonds": ["Al–C 1.96 Å, order 1.05"], "dipole_D": 0.01, "symmetry_number": 6}, "BCl(CH3)2": {"spin": "singlet", "reacting_bonds": ["B–C 1.56 Å, order 1.20"], "charges_e": ["B +0.20"], "dipole_D": 1.7, "symmetry_number": 2}, "Al(CH3)2Cl": {"spin": "singlet", "reacting_bonds": ["Al–Cl 2.11 Å, order 1.14"], "charges_e": ["Al +0.58"], "dipole_D": 2.18, "symmetry_number": 2}}, "reaction_enthalpy_at_298_K_kJ_mol": {"ωB97M-V": -96.9, "PW6B95-D3(BJ)": -96.0, "PBE0-D3(BJ)": -95.8, "r²SCAN-D4": -97.0, "CCSD(T)": -97.2, "range": "1.4 kJ/mol, 1% of their mean size", "signs": "agree"}, "of_which_zero_point_kJ_mol": 4.9, "reaction_entropy_at_298_K_J_mol_K": 8.4, "ωB97M-V_reaction_free_energy_at_1_bar_kJ_mol": {"100 °C": -100.2, "200 °C": -101.3, "300 °C": -102.2, "400 °C": -103.2}, "paths": [{"whole_spin": "singlet", "tries": 128, "path": "The lowest found. A lower one may exist.", "stages": [{"saddle_between": "the reactants' complex and the products' complex, by descents on the potential, whose saddle is like this one", "imaginary_mode_cm-1": "242i", "enthalpy_over_the_free_reactants_at_298_K_kJ_mol": {"ωB97M-V": -10.3, "PW6B95-D3(BJ)": -11.7, "PBE0-D3(BJ)": -13.8, "r²SCAN-D4": -14.5, "CCSD(T)": -6.2, "range": "8.3 kJ/mol, 73% of their mean size", "signs": "agree"}, "of_which_zero_point_kJ_mol": 7.4, "entropy_at_298_K_J_mol_K": -186.7, "parting": ["B–Cl 1.83 Å, order 1.00", "Al–C 2.00 Å, order 0.89"], "forming": ["B–C 2.49 Å, order 0.22", "Al–Cl 2.46 Å, order 0.37"], "charge_on_the_first_reactants_atoms_e": 0.12, "structure_Å": "C 0.00 0.00 0.00; H 0.94 0.32 -0.48; H 0.22 -0.45 0.98; H -0.45 -0.78 -0.63; B -1.04 1.15 0.11; Cl -1.20 2.28 -1.32; Cl -2.49 1.03 1.09; Al -0.27 3.85 0.34; C -1.86 4.81 0.92; H -2.64 4.14 1.32; H -1.61 5.53 1.72; H -2.31 5.39 0.09; C 0.45 2.48 1.61; H 1.39 2.01 1.28; H -0.10 1.78 2.25; H 0.74 3.29 2.31; C 1.15 4.67 -0.72; H 0.75 5.25 -1.57; H 1.75 5.37 -0.11; H 1.85 3.93 -1.13"}], "lowest_complexes_found": [{"what": "the products' complex", "enthalpy_over_the_free_reactants_at_298_K_kJ_mol": {"ωB97M-V": -151.7, "PW6B95-D3(BJ)": -152.0, "PBE0-D3(BJ)": -156.0, "r²SCAN-D4": -154.1, "range": "4.3 kJ/mol, 3% of their mean size", "signs": "agree"}, "entropy_at_298_K_J_mol_K": -185.1, "parting": ["B–Cl 2.03 Å, order 0.69", "Al–C 3.86 Å, order 0.00"], "forming": ["B–C 1.58 Å, order 1.27", "Al–Cl 2.29 Å, order 0.64"], "other_bonds_between_the_two": ["Cl–Al 2.29 Å, order 0.64"], "charge_on_the_first_reactants_atoms_e": 0.0}]}], "rates": {"°C": [100, 200, 300, 400], "log10_rate_constant_cm3_per_molecule_and_s": {"ωB97M-V": [-14.7, -14.7, -14.6, -14.6], "PW6B95-D3(BJ)": [-14.5, -14.5, -14.5, -14.5], "PBE0-D3(BJ)": [-14.2, -14.3, -14.3, -14.3], "r²SCAN-D4": [-14.1, -14.2, -14.3, -14.3], "CCSD(T)": [-15.2, -15.1, -15.0, -14.9], "range": [1.1, 0.9, 0.7, 0.6]}, "ωB97M-V_log10_chance_per_collision": [-5.2, -5.3, -5.3, -5.2], "ωB97M-V_limited_at_300_°C_by": "a saddle", "ωB97M-V_tunnelling_factor_at_the_highest_saddle": [1.0, 1.0, 1.0, 1.0]}, "doubts": ["Some of these results are doubtful; see the notes after them."], "notes_on_the_results": {"doubts": ["Its highest saddle lies below the free reactants in electronic energy, where transition-state theory overstates the rate. No barrier was sought on the way into the complex before it."]}, "run_times": ["search over shapes, conformers and spins, with the learned potential OrbMol-v2, 4 runs (7 to 13 atoms): 15 to 28 s each on 4 vCPUs (AMD EPYC).", "ωB97X-D3(BJ) relaxations and vibrations, and single points in four functionals, in PySCF, 4 runs (7 to 13 atoms): 125 to 320 s each on 4 vCPUs (AMD EPYC).", "search for a reaction's path, with the learned potential OrbMol-v2, 2 runs (20 atoms): 633 to 686 s each on 16 vCPUs (AMD EPYC).", "ωB97X-D3(BJ) saddle search and vibrations, and single points in four functionals, in PySCF (20 atoms): 1,501 s on 8 vCPUs (AMD EPYC).", "ωB97X-D3(BJ) relaxation of a complex, its vibrations, and single points in four functionals, in PySCF (20 atoms): 1,357 s on 8 vCPUs (AMD EPYC).", "CCSD(T) in a triple-zeta basis, and MP2 in that and a quadruple-zeta one, in PySCF (20 atoms): 4,285 s on 32 vCPUs (Intel Xeon).", "CCSD(T) in a triple-zeta basis, and MP2 in that and a quadruple-zeta one, in PySCF, 4 runs (7 to 13 atoms): 103 to 398 s each on 8 vCPUs (AMD EPYC)."]}